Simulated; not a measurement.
{"series": "Local modes of B_Si–Cr_i in silicon, by charge", "what_changes": "the charge", "about": "These values are gathered from the members' own records, and the series may have further members that aren't given here. A pair of members is compared in the methods that have both. The methods disagree on it if two put it in opposite orders, each by more than any stated margin, and it's otherwise too close to tell if one is within that margin. Signs are counted likewise. A percentage is null where the mean size is within the margin. Agreement between methods doesn't show that they're right.", "quantities": [{"quantity": "the harmonic wavenumber of the highest local vibrational mode of the defect's light atoms and their neighbours, in cm⁻¹", "methods_and_checks": ["Plane-wave PAW DFT in VASP, by finite displacements, in cells of 64 to 224 sites. Each method relaxes the defect itself, on one fixed lattice. A mode counts as local only outside the host's phonon bands, so a defect with none may still vibrate faster than one whose mode lies in a gap between them. Another method's value is for the mode that is highest in r²SCAN, though it may not be that method's own highest. It's r²SCAN's value times their ratio, which may be from a smaller cell or fewer k-points. A small v is a vacancy. For modes of heavier atoms, r²SCAN passed a check against 45 measured lines in semiconductors, with none in an oxide. It found no mode for one. Its harmonic values of the rest were 2.0% off on average and 9% at worst, and its changes between defects in one host were 8% off, with the right sign in 269 of the 270 that were over 3%. HSE06 was about 2% off, and PBEsol and RPBE 3 to 4% too low."], "members": [{"member": "0", "note": "In r²SCAN it lies 31% above the host's phonon bands. The light atom with the largest share is B (87%), which is nearest to Si at 2.07 Å and Si at 2.16 Å.", "r²SCAN": 680.0, "HSE06": 697.0, "PBEsol": 670.0, "RPBE": 678.0}, {"member": "+1", "note": "In r²SCAN it lies 26% above the host's phonon bands. The light atom with the largest share is B (88%), which is nearest to Si at 2.09 Å and Si at 2.15 Å. A small gap between its levels may soften it.", "r²SCAN": 652.0, "HSE06": 668.0, "PBEsol": 644.0, "RPBE": 653.0}], "agreement": {"margin": 10.0, "all methods": {"on_each_member's_sign": {"agree": 2, "disagree": 0}, "on_each_pair's_order": {"agree": 1, "disagree": 0}}, "HSE06 against r²SCAN": {"on_each_member's_sign": {"agree": 2, "disagree": 0}, "on_each_pair's_order": {"agree": 1, "disagree": 0}, "mean_difference": 16.5, "mean_absolute_difference_as_percent_of_the_mean_size": 2.5, "mean_absolute_difference_in_changes_between_members_as_percent_of_their_mean_size": 3.6}, "PBEsol against r²SCAN": {"on_each_member's_sign": {"agree": 2, "disagree": 0}, "on_each_pair's_order": {"agree": 1, "disagree": 0}, "mean_difference": -9.0, "mean_absolute_difference_as_percent_of_the_mean_size": 1.4, "mean_absolute_difference_in_changes_between_members_as_percent_of_their_mean_size": 7.1}, "RPBE against r²SCAN": {"on_each_member's_sign": {"agree": 2, "disagree": 0}, "on_each_pair's_order": {"agree": 1, "disagree": 0}, "mean_difference": -0.5, "mean_absolute_difference_as_percent_of_the_mean_size": 0.2, "mean_absolute_difference_in_changes_between_members_as_percent_of_their_mean_size": 10.7}}}]}